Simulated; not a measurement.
{"material": "I4/mmm Ba₄As₂O(001) on F-43m GaSb(110)", "family": "junctions of semiconductors and insulators", "design": {"substrate": "GaSb", "film": "Ba4As2O", "fit": 1}, "method": "One abrupt interface between two stoichiometric slabs in vacuum, at 0 K, with the film strained to the substrate. Indices are on the axes of each space group's standard setting. Each crystal was relaxed beforehand in r²SCAN+rVV10 in VASP. The learned potential PET-MAD ranked its faces and endings, and with D3 chose the arrangement, and but for magnetic metals and some other magnets set the film's thinning and inner displacements and each slab's far face, which DFT holds as they are. r²SCAN+rVV10 in our DFT code (PAW, 480 eV, dipole correction) relaxed up to 6 Å on each side of the interface, and the same atoms of each slab alone, for up to three pairs of endings. The values are those of the pair with the highest work of separation less the cost of its two cuts, which is the potential's less what the bare slabs gain in DFT. Band edges are those of the unstrained bulk crystals in HSE06, plus any spin–orbit shift from r²SCAN in VASP, lined up by the atoms' potentials in each slab's middle, and followed to the interface along any field there.", "check_against_measurements": {"summary": "The valence offsets were compared with published measurements on 103 pairs, whatever face was measured, and the conduction offsets on 40, many of them derived from measured gaps. They were 0.91 and 0.93 eV off (root mean square). Half of the valence offsets were within 0.38 eV, but 19 missed by over 1 eV, and the worst by 3.9 eV. Sorted afterwards, those with a face that is said to be made neutral by a partly filled plane, or with a warning of a field, did no better than predicting no change, and those with a gap of over 6 eV were about 1.2 eV off. The work and the dipole are unchecked. About a fifth of the library was added after this comparison: most of its magnets, ordered alloys and semimetals, every crystal of over 24 atoms, and those with Pr, Nd or a noble gas.", "properties": {"valence offset": {"bar": "missed, with a mean error in a change of 0.92 eV, against a bar of 0.35 and 1.76 for predicting no change", "least_change_taken_as_resolved": "0.95 eV"}, "conduction offset": {"bar": "missed, with a mean error in a change of 0.70 eV, against a bar of 0.35 and 1.42 for predicting no change", "least_change_taken_as_resolved": "0.95 eV"}}}, "known_limit": "Our DFT code often warns that a k-mesh, which is shifted off Γ, lacks the crystal's symmetry. For 107 bulk crystals with that warning, the HSE06 gaps were within 0.1 eV of VASP's. Its effect on the slabs is untested.", "warnings": ["Nothing tests how far the two crystals would react in time, or whether this interface could be grown. Other faces, endings or oxygen contents can give very different values."], "caution": "Some of these results are doubtful; see the notes after them.", "substrate": {"formula": "GaSb", "space_group": "F-43m", "lattice_lengths_A": [6.11, 6.11, 6.11], "face": "(110)", "cells_in_the_ending": 1, "outer_planes_before_relaxing": "GaSb, GaSb at 2.2 Å", "on_the_relaxed_bare_face": "each element's outermost atom lies at a depth of 0.0 Å for Sb and 0.8 Å for Ga", "hse06_gap_eV": 0.61, "r2scan_rvv10_gap_without_spin_orbit_coupling_eV": 0.49, "spin_orbit_coupling_included": true, "bare_ionisation_energy_eV": 4.57, "bare_electron_affinity_eV": 3.96}, "film": {"formula": "Ba4As2O", "space_group": "I4/mmm", "lattice_lengths_A": [5.136, 5.136, 17.242], "face": "(001)", "cells_in_the_ending": 1, "outer_planes_before_relaxing": "Ba, As at 0.7 Å", "on_the_relaxed_bare_face": "each element's outermost atom lies at a depth of 0.0 Å for Ba, 0.6 Å for As and 2.5 Å for O", "note": "The lattice lengths are the unstrained crystal's, and the bare levels the strained film's.", "hse06_gap_eV": 1.13, "r2scan_rvv10_gap_without_spin_orbit_coupling_eV": 0.94, "spin_orbit_coupling_included": true, "bare_ionisation_energy_eV": 3.36, "bare_electron_affinity_eV": 2.23}, "fit": "5 cells of Ba₄As₂O(001) on 5 of GaSb(110), with [1-10] along [1-1-2], in 132.0 Å² and 215 atoms; the film is strained by +4.7% and −4.4% in the plane and +0.1% along its normal", "values": {"valence_offset_eV": -0.34, "conduction_offset_eV": 0.18, "work_of_separation_J_per_m2": 0.55, "shortest_distance_across_A": 2.35, "interface_dipole_eV": -1.55, "alignment": "straddling (type I), with the lower conduction edge in GaSb and the higher valence edge in GaSb"}, "standard_errors": {}, "definitions": {"valence_offset_eV": "The film's valence edge less the substrate's.", "conduction_offset_eV": "The film's conduction edge less the substrate's.", "work_of_separation_J_per_m2": "The energy to part the interface into two relaxed slabs, with the film still strained.", "shortest_distance_across_A": "The shortest distance between an atom of the substrate and one of the film.", "interface_dipole_eV": "How far joining raises the film's levels against the substrate's, from where a common vacuum level puts them."}, "search": ["the learned potential PET-MAD, with D3's dispersion, relaxed 32 placings, and has a work of separation of 0.56 J/m² for this one", "GaSb ends, before relaxing and in one cell of its face, in GaSb, GaSb at 2.2 Å", "Ba₄As₂O ends, before relaxing and in one cell of its face, in Ba, As at 0.7 Å"], "other_endings": [], "bonding": "shortest distance across 2.35 Å (As–Ga, the film's atom first); contacts within 1.17 times their covalent radii and 0.7 Å of both atoms' shortest: As–Ga 1.5 per nm² at 2.35–2.49 Å, Ba–Sb 6.8 per nm² at 3.42–4.00 Å, Ba–Ga 2.3 per nm² at 3.56–3.91 Å", "structure": {"cell_A": [[4.32, 6.11, 0.0], [-12.961, 12.219, 0.0], [0.0, 0.0, 61.44]], "symbols": "Ga Sb Ga Sb Ga Sb Ga Sb Ga Sb Ga Sb Ga Sb Ga Sb Ga Sb Ga Sb Ga Sb Ga Sb Ga Sb Ga Sb Ga Sb Ga Sb Ga Sb Ga Sb Ga Sb Ga Sb Ga Sb Ga Sb Ga Sb Ga Sb Ga Sb Ga Sb Ga Sb Ga Sb Ga Sb Ga Sb Ga Sb Ga Sb Ga Sb Ga Sb Ga Sb Ga Sb Ga Sb Ga Sb Ga Sb Ga Sb Ga Sb Ga Sb Ga Sb Ga Sb Ga Sb Ga Sb Ga Sb Ga Sb Ga Sb Ga Sb Ga Sb Ga Sb Ga Sb Ga Sb Ga Sb Ba As Ba Ba O As Ba Ba As Ba Ba O As Ba Ba As Ba Ba O As Ba Ba As Ba Ba O As Ba Ba As Ba Ba O As Ba Ba As Ba Ba O As Ba Ba As Ba Ba O As Ba Ba As Ba Ba O As Ba Ba As Ba Ba O As Ba Ba As Ba Ba O As Ba Ba As Ba Ba O As Ba Ba As Ba Ba O As Ba Ba As Ba Ba O As Ba Ba As Ba Ba O As Ba Ba As Ba Ba O As Ba", "substrate_atoms": 110, "positions_from_the_learned_potential_A": [[-4.33, 12.68, 7.43], [-6.49, 13.96, 6.65], [-6.48, 15.25, 8.99], [-8.64, 10.68, 9.11], [-8.64, 12.23, 11.26], [-6.48, 13.77, 11.22], [-6.48, 15.27, 13.4], [-8.64, 16.8, 13.4], [-8.64, 12.22, 15.56], [-6.48, 13.75, 15.56], [-6.48, 15.27, 17.72], [-8.64, 16.8, 17.72], [-8.64, 12.22, 19.88], [-6.48, 13.75, 19.88], [-6.48, 15.27, 22.04], [-8.64, 16.8, 22.04], [-8.66, 12.24, 24.16], [-6.48, 13.72, 24.19], [-6.54, 15.24, 26.35], [-8.67, 16.8, 26.28], [-8.67, 12.55, 27.76], [-6.56, 13.79, 28.6], [-0.01, 6.57, 7.43], [-2.17, 7.85, 6.65], [-2.16, 9.14, 8.99], [-4.32, 4.57, 9.11], [-4.32, 6.12, 11.26], [-2.16, 7.66, 11.22], [-2.16, 9.16, 13.4], [-4.32, 10.69, 13.4], [-4.32, 6.11, 15.56], [-2.16, 7.64, 15.56], [-2.16, 9.16, 17.72], [-4.32, 10.69, 17.72], [-4.32, 6.11, 19.88], [-2.16, 7.64, 19.88], [-2.16, 9.16, 22.04], [-4.32, 10.69, 22.04], [-4.3, 6.03, 24.33], [-2.14, 7.6, 24.17], [-2.0, 9.09, 26.34], [-4.27, 10.55, 26.29], [-4.49, 6.28, 29.13], [-2.28, 7.81, 28.61], [-4.33, 6.57, 7.43], [-6.49, 7.85, 6.65], [-6.48, 9.14, 8.99], [-4.32, 10.68, 9.11], [-4.32, 12.23, 11.26], [-6.48, 7.66, 11.22], [-6.48, 9.16, 13.4], [-8.64, 10.69, 13.4], [-4.32, 12.22, 15.56], [-6.48, 7.64, 15.56], [-6.48, 9.16, 17.72], [-8.64, 10.69, 17.72], [-4.32, 12.22, 19.88], [-6.48, 7.64, 19.88], [-6.48, 9.16, 22.04], [-8.64, 10.69, 22.04], [-4.32, 12.19, 24.2], [-6.46, 7.57, 24.16], [-6.45, 9.04, 26.33], [-8.64, 10.54, 26.19], [-4.36, 12.54, 27.93], [-6.6, 7.84, 28.68], [-8.65, 12.68, 7.43], [-10.81, 13.96, 6.65], [-10.8, 15.25, 8.99], [-8.64, 16.79, 9.11], [0.0, 0.01, 11.26], [-10.8, 13.77, 11.22], [2.16, 3.05, 13.4], [-0.0, 4.58, 13.4], [0.0, 0.0, 15.56], [-10.8, 13.75, 15.56], [2.16, 3.05, 17.72], [-0.0, 4.58, 17.72], [0.0, 0.0, 19.88], [-10.8, 13.75, 19.88], [2.16, 3.05, 22.04], [-0.0, 4.58, 22.04], [-0.03, 0.08, 24.15], [-10.81, 13.78, 24.2], [1.97, 3.21, 26.28], [-0.02, 4.84, 26.67], [0.14, 0.44, 27.93], [-10.69, 13.98, 28.55], [-0.01, 0.46, 7.43], [2.15, 7.85, 6.65], [-2.16, 3.03, 8.99], [0.0, 4.57, 9.11], [0.0, 6.12, 11.26], [2.16, 7.66, 11.22], [-2.16, 3.05, 13.4], [-4.32, 4.58, 13.4], [-0.0, 6.11, 15.56], [2.16, 7.64, 15.56], [-2.16, 3.05, 17.72], [-4.32, 4.58, 17.72], [-0.0, 6.11, 19.88], [2.16, 7.64, 19.88], [-2.16, 3.05, 22.04], [-4.32, 4.58, 22.04], [0.01, 6.05, 24.3], [2.12, 7.69, 24.21], [-2.09, 3.24, 26.28], [-4.31, 4.66, 26.68], [0.05, 7.51, 29.72], [-1.96, 1.86, 28.54], [-3.06, 9.42, 54.79], [-5.23, 6.34, 54.07], [-3.48, 11.86, 51.71], [-0.46, 10.02, 51.9], [-3.06, 9.41, 52.24], [-5.21, 6.35, 49.31], [-3.05, 9.41, 48.63], [-5.21, 6.35, 46.05], [-3.05, 9.4, 45.37], [-0.46, 10.02, 43.03], [-3.48, 11.85, 43.03], [-5.21, 6.35, 43.02], [-3.05, 9.41, 40.68], [-5.21, 6.35, 40.0], [-3.05, 9.41, 37.42], [-5.21, 6.35, 36.74], [-3.79, 11.72, 34.45], [-0.37, 10.01, 34.32], [-3.03, 9.43, 33.75], [-4.65, 5.89, 31.61], [-3.12, 9.95, 31.16], [-8.24, 8.19, 54.79], [-6.09, 11.23, 54.07], [-8.66, 10.63, 51.71], [-5.64, 8.8, 51.9], [-8.24, 8.19, 52.24], [-6.08, 11.24, 49.31], [-8.24, 8.18, 48.63], [-6.08, 11.24, 46.05], [-8.24, 8.18, 45.37], [-5.64, 8.8, 43.03], [-8.67, 10.63, 43.03], [-6.08, 11.24, 43.02], [-8.24, 8.18, 40.68], [-6.08, 11.24, 40.0], [-8.24, 8.18, 37.42], [-6.08, 11.24, 36.74], [-8.47, 10.62, 34.53], [-5.65, 8.47, 33.83], [-8.22, 8.12, 33.88], [-6.16, 11.26, 32.14], [-8.81, 8.46, 31.3], [2.99, 5.75, 54.79], [0.82, 2.68, 54.07], [-1.75, 2.08, 51.71], [-11.69, 12.46, 51.9], [2.99, 5.74, 52.24], [0.84, 2.69, 49.31], [2.99, 5.74, 48.63], [0.83, 2.68, 46.05], [2.99, 5.74, 45.37], [-11.69, 12.46, 43.03], [-1.76, 2.07, 43.03], [0.83, 2.69, 43.02], [3.0, 5.74, 40.68], [0.83, 2.68, 40.0], [3.0, 5.74, 37.42], [0.83, 2.68, 36.74], [-1.61, 2.09, 34.14], [-11.71, 12.4, 34.35], [3.0, 5.79, 34.86], [0.94, 2.84, 32.17], [2.87, 5.01, 30.74], [-9.1, 13.08, 54.79], [-6.96, 16.12, 54.07], [-9.53, 15.52, 51.71], [-6.51, 13.68, 51.9], [-9.11, 13.07, 52.24], [-6.94, 16.13, 49.31], [-9.1, 13.07, 48.63], [-6.94, 16.13, 46.05], [-9.1, 13.07, 45.37], [-6.51, 13.68, 43.03], [-9.53, 15.51, 43.03], [-6.94, 16.13, 43.02], [-9.1, 13.07, 40.68], [-6.94, 16.13, 40.0], [-9.1, 13.07, 37.42], [-6.94, 16.13, 36.74], [-9.63, 15.54, 34.41], [-6.56, 13.83, 34.37], [-9.07, 13.02, 34.25], [-7.2, 16.15, 32.12], [-9.03, 13.04, 31.49], [-2.19, 4.53, 54.79], [-0.04, 7.57, 54.07], [-2.61, 6.97, 51.71], [0.4, 5.13, 51.9], [-2.19, 4.52, 52.24], [-0.03, 7.57, 49.31], [-2.19, 4.52, 48.63], [-0.03, 7.57, 46.05], [-2.19, 4.52, 45.37], [0.4, 5.13, 43.03], [-2.62, 6.96, 43.03], [-0.03, 7.57, 43.02], [-2.19, 4.52, 40.68], [-0.03, 7.57, 40.0], [-2.19, 4.52, 37.42], [-0.03, 7.57, 36.74], [-2.47, 6.93, 34.1], [0.45, 5.12, 34.58], [-2.21, 4.5, 34.77], [0.23, 7.2, 32.04], [-1.61, 4.51, 30.68]], "relaxed_positions_A": [[-4.33, 12.68, 7.43], [-6.49, 13.96, 6.65], [-6.48, 15.25, 8.99], [-8.64, 10.68, 9.11], [-8.64, 12.23, 11.26], [-6.48, 13.77, 11.22], [-6.48, 15.27, 13.4], [-8.64, 16.8, 13.4], [-8.64, 12.22, 15.56], [-6.48, 13.75, 15.56], [-6.48, 15.27, 17.72], [-8.64, 16.8, 17.72], [-8.64, 12.22, 19.88], [-6.48, 13.75, 19.88], [-6.48, 15.27, 22.04], [-8.64, 16.8, 22.04], [-8.67, 12.24, 24.16], [-6.49, 13.73, 24.19], [-6.55, 15.25, 26.34], [-8.69, 16.8, 26.27], [-8.72, 12.61, 27.73], [-6.58, 13.81, 28.57], [-0.01, 6.57, 7.43], [-2.17, 7.85, 6.65], [-2.16, 9.14, 8.99], [-4.32, 4.57, 9.11], [-4.32, 6.12, 11.26], [-2.16, 7.66, 11.22], [-2.16, 9.16, 13.4], [-4.32, 10.69, 13.4], [-4.32, 6.11, 15.56], [-2.16, 7.64, 15.56], [-2.16, 9.16, 17.72], [-4.32, 10.69, 17.72], [-4.32, 6.11, 19.88], [-2.16, 7.64, 19.88], [-2.16, 9.16, 22.04], [-4.32, 10.69, 22.04], [-4.3, 6.03, 24.33], [-2.14, 7.59, 24.17], [-2.0, 9.08, 26.33], [-4.27, 10.52, 26.3], [-4.5, 6.3, 29.15], [-2.29, 7.77, 28.59], [-4.33, 6.57, 7.43], [-6.49, 7.85, 6.65], [-6.48, 9.14, 8.99], [-4.32, 10.68, 9.11], [-4.32, 12.23, 11.26], [-6.48, 7.66, 11.22], [-6.48, 9.16, 13.4], [-8.64, 10.69, 13.4], [-4.32, 12.22, 15.56], [-6.48, 7.64, 15.56], [-6.48, 9.16, 17.72], [-8.64, 10.69, 17.72], [-4.32, 12.22, 19.88], [-6.48, 7.64, 19.88], [-6.48, 9.16, 22.04], [-8.64, 10.69, 22.04], [-4.33, 12.19, 24.21], [-6.46, 7.57, 24.17], [-6.47, 9.04, 26.33], [-8.65, 10.55, 26.21], [-4.38, 12.52, 27.94], [-6.61, 7.84, 28.69], [-8.65, 12.68, 7.43], [-10.81, 13.96, 6.65], [-10.8, 15.25, 8.99], [-8.64, 16.79, 9.11], [0.0, 0.01, 11.26], [-10.8, 13.77, 11.22], [2.16, 3.05, 13.4], [0.0, 4.58, 13.4], [0.0, 0.0, 15.56], [-10.8, 13.75, 15.56], [2.16, 3.05, 17.72], [0.0, 4.58, 17.72], [0.0, 0.0, 19.88], [-10.8, 13.75, 19.88], [2.16, 3.05, 22.04], [0.0, 4.58, 22.04], [-0.04, 0.09, 24.14], [-10.81, 13.79, 24.2], [1.97, 3.21, 26.26], [-0.03, 4.85, 26.66], [0.09, 0.46, 27.94], [-10.74, 14.03, 28.56], [-0.01, 0.46, 7.43], [2.15, 7.85, 6.65], [-2.16, 3.03, 8.99], [0.0, 4.57, 9.11], [0.0, 6.12, 11.26], [2.16, 7.66, 11.22], [-2.16, 3.05, 13.4], [-4.32, 4.58, 13.4], [0.0, 6.11, 15.56], [2.16, 7.64, 15.56], [-2.16, 3.05, 17.72], [-4.32, 4.58, 17.72], [0.0, 6.11, 19.88], [2.16, 7.64, 19.88], [-2.16, 3.05, 22.04], [-4.32, 4.58, 22.04], [0.01, 6.04, 24.29], [2.1, 7.69, 24.21], [-2.09, 3.22, 26.3], [-4.32, 4.67, 26.68], [0.03, 7.49, 29.71], [-1.96, 1.91, 28.61], [-3.04, 9.42, 54.78], [-5.21, 6.35, 54.06], [-3.46, 11.86, 51.7], [-0.44, 10.02, 51.89], [-3.04, 9.41, 52.22], [-5.19, 6.36, 49.3], [-3.04, 9.41, 48.62], [-5.19, 6.35, 46.04], [-3.04, 9.41, 45.36], [-0.44, 10.02, 43.01], [-3.47, 11.85, 43.02], [-5.19, 6.35, 43.01], [-3.03, 9.41, 40.67], [-5.2, 6.35, 39.99], [-3.03, 9.41, 37.41], [-5.2, 6.35, 36.73], [-3.72, 11.73, 34.48], [-0.35, 10.02, 34.35], [-3.0, 9.43, 33.78], [-4.66, 5.93, 31.61], [-3.02, 9.9, 31.2], [-8.22, 8.2, 54.78], [-6.07, 11.24, 54.06], [-8.64, 10.64, 51.7], [-5.63, 8.8, 51.89], [-8.22, 8.19, 52.22], [-6.06, 11.24, 49.3], [-8.22, 8.19, 48.62], [-6.06, 11.24, 46.04], [-8.22, 8.19, 45.36], [-5.63, 8.8, 43.01], [-8.65, 10.63, 43.02], [-6.06, 11.24, 43.01], [-8.22, 8.19, 40.67], [-6.06, 11.24, 39.99], [-8.22, 8.19, 37.41], [-6.06, 11.24, 36.73], [-8.51, 10.6, 34.51], [-5.64, 8.53, 33.8], [-8.19, 8.12, 33.9], [-6.07, 11.32, 32.11], [-8.84, 8.33, 31.33], [3.01, 5.75, 54.78], [0.84, 2.68, 54.06], [-1.73, 2.08, 51.7], [-11.67, 12.46, 51.89], [3.01, 5.75, 52.22], [0.85, 2.69, 49.3], [3.01, 5.74, 48.62], [0.85, 2.69, 46.04], [3.01, 5.74, 45.36], [-11.67, 12.46, 43.01], [-1.74, 2.08, 43.02], [0.85, 2.69, 43.01], [3.01, 5.74, 40.67], [0.85, 2.69, 39.99], [3.01, 5.74, 37.41], [0.85, 2.69, 36.73], [-1.6, 2.08, 34.17], [-11.7, 12.43, 34.35], [3.01, 5.79, 34.85], [0.98, 2.85, 32.18], [2.9, 5.0, 30.76], [-9.08, 13.08, 54.78], [-6.94, 16.12, 54.06], [-9.51, 15.53, 51.7], [-6.49, 13.69, 51.89], [-9.09, 13.08, 52.22], [-6.92, 16.13, 49.3], [-9.08, 13.07, 48.62], [-6.92, 16.13, 46.04], [-9.08, 13.07, 45.36], [-6.49, 13.69, 43.01], [-9.51, 15.52, 43.02], [-6.92, 16.13, 43.01], [-9.08, 13.08, 40.67], [-6.92, 16.13, 39.99], [-9.08, 13.07, 37.41], [-6.92, 16.13, 36.73], [-9.56, 15.55, 34.43], [-6.54, 13.77, 34.39], [-9.06, 13.02, 34.21], [-7.15, 16.16, 32.12], [-9.04, 13.03, 31.5], [-2.17, 4.53, 54.78], [-0.03, 7.57, 54.06], [-2.59, 6.97, 51.7], [0.42, 5.13, 51.89], [-2.18, 4.52, 52.22], [-0.01, 7.58, 49.3], [-2.17, 4.52, 48.62], [-0.01, 7.58, 46.04], [-2.17, 4.52, 45.36], [0.42, 5.13, 43.01], [-2.6, 6.96, 43.02], [-0.01, 7.58, 43.01], [-2.17, 4.52, 40.67], [-0.01, 7.58, 39.99], [-2.17, 4.52, 37.41], [-0.01, 7.58, 36.73], [-2.48, 6.94, 34.17], [0.47, 5.11, 34.59], [-2.2, 4.5, 34.73], [0.22, 7.25, 32.03], [-1.62, 4.51, 30.81]], "largest_force_eV_per_A": 0.021}, "notes_on_the_results": {"warnings": ["The joined cell has rearranged, moving an atom of Ga in GaSb by 1.8 Å, and another search could end elsewhere.", "The crystals have begun to react or mix, and the values include that. These atoms have lost at least half of their shortest bonds to their own crystal, and are bonded to the other: 1 Ba of Ba₄As₂O (from O to Ga) and 1 Ba of Ba₄As₂O (from O to Sb)."]}, "run_times": ["structure search with the learned potential PET-MAD and D3 (215 atoms): 402 s on 16 vCPUs (AMD EPYC).", "r²SCAN+rVV10 potentials and edges of a bulk crystal in our DFT code, 2 runs (2 to 7 atoms): 4 to 6 s each on 16 vCPUs (AMD EPYC).", "HSE06 band edges of a bulk crystal in our DFT code, 2 runs (2 to 7 atoms): 8 to 10 s each on 16 vCPUs (AMD EPYC).", "r²SCAN+rVV10 relaxation of a slab in our DFT code, 3 runs (105 to 215 atoms): 127 to 1,368 s each on 16 vCPUs (AMD EPYC).", "r²SCAN+rVV10 single point of a slab in our DFT code (215 atoms): 470 s on 60 vCPUs (AMD EPYC).", "r²SCAN+rVV10 single point of a slab in our DFT code, 2 runs (105 to 110 atoms): 433 s each on 16 vCPUs (Intel Xeon)."]}